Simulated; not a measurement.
{"property": "formation energy and charge levels of a defect in a 2D semiconductor or insulator", "host": "monolayer MoS₂ (2H)", "formula": "MoS2", "defect": "an interstitial of Cu inside the layer", "symbol": "Cu_i", "series": ["Interstitials in monolayer MoS₂, with what is put in changing", "Monolayers with Cu as an interstitial, with the host changing"], "method": "Plane-wave PAW DFT, on a free-standing monolayer that repeats only in its plane, with no symmetry and no vibrations. r²SCAN+rVV10 made 9 rough relaxations in a cell of 48 sites at one k-point, from different sites, and from the lowest neutral shapes among 120 relaxations in the learned potential PET-MAD and in another.", "no_result": "No interstitial was found, since from every start the neutral atom came out of the layer or displaced another. In the lowest of their ends: One Cu lies 1.23 Å beyond the sheet's outer plane of atoms, in line with a site of Mo along the normal, with 3 S at 2.22 Å and 1 Mo at 2.78 Å.", "run_times": ["r²SCAN+rVV10 single point (48 atoms): 16 s on 4 vCPUs (AMD EPYC).", "r²SCAN+rVV10 rough relaxations of the search, up to eight in turn, in the DFT code, 2 runs (49 atoms): 209 to 1,342 s each on 4 vCPUs (AMD EPYC).", "relaxations with a learned potential, and not DFT (49 atoms): 9 s on one shared H100.", "relaxations with the learned potential PET-MAD, and not DFT (49 atoms): 137 s on 16 vCPUs (AMD EPYC)."]}